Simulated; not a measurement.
{"material": "amorphous Sb₂₅Si₇Se₅₅.₁Te₁₂.₉", "family": "chalcogenide glasses", "design": {"Ge": 0, "As": 0, "Sb": 25, "Si": 7, "Ga": 0, "chalcogens": {"Se": 81, "Te": 19}}, "nominal_atomic_percent": {"Sb": 25, "Si": 7, "Se": 55.08, "Te": 12.92}, "method": "One small cell of this glass. Two learned potentials were used, both NEPs fitted to r²SCAN-D3. The second is the first, fitted further with 1,739 structures of Sb with S, Se or Te. The second quenched this cell from the melt, at the density of its own larger glasses. The first's quench, which is also among the runs, only gave the glass's own record its density. r²SCAN-D3 in the DFT code relaxed the atoms without spin, with the volume held, and HSE06 was run on the result. A gap lies between a cell's highest filled and lowest empty levels at Γ. The gap without tail states leaves about four orbitals per hundred atoms out of each band. The formation energy is from the elements' crystals, with no correction. The quench is many orders of magnitude faster than any real melt's, and the glass has no hydrogen or pores, so a deposited film may be denser or lighter. This composition may crystallise or unmix when it is really melted. The potentials' structures are approximate, which can leave the gaps a little too narrow, and the second's haven't been compared with measurements. No glass with Sb and without Ge was compared with measurements.", "check_against_measurements": "None of these values has been checked against measurements.", "atoms_in_the_cell": {"Sb": 20, "Se": 44, "Si": 6, "Te": 10}, "shows_crystalline_order": false, "formation_energy_ev_per_atom": -0.196, "r2scan_gap_ev": null, "r2scan_gap_without_tail_states_ev": 1.638, "hse06_gap_ev": null, "hse06_gap_without_tail_states_ev": 2.072, "relaxation": {"converged": true, "largest_force_left_ev_per_angstrom": 0.047}, "structure_from_the_learned_potential": {"cubic_cell_side_angstrom": 13.616, "positions_angstrom": {"Sb": [[5.702, 12.504, 6.754], [7.488, 12.15, 1.36], [0.14, 10.314, 3.013], [0.525, 10.954, 10.755], [2.744, 6.849, 7.245], [10.434, 7.267, 3.603], [4.068, 13.261, 12.082], [5.072, 6.952, 1.257], [13.436, 2.163, 13.533], [4.017, 10.774, 1.247], [8.125, 4.154, 4.463], [8.991, 3.569, 8.454], [7.362, 8.591, 7.434], [3.373, 10.128, 8.852], [3.785, 3.224, 12.0], [5.816, 7.587, 10.868], [6.107, 9.774, 4.05], [9.929, 7.087, 10.569], [12.151, 7.802, 0.3], [0.56, 7.01, 10.328]], "Se": [[13.427, 12.742, 3.909], [11.569, 10.003, 1.644], [2.385, 12.425, 9.569], [8.973, 5.477, 2.375], [12.033, 5.22, 9.29], [13.009, 9.126, 5.222], [9.952, 2.107, 0.826], [12.153, 12.621, 10.169], [9.98, 8.284, 7.429], [0.754, 9.464, 8.531], [6.961, 2.323, 7.299], [7.807, 9.683, 2.065], [11.885, 2.219, 11.467], [1.611, 3.869, 3.522], [7.7, 3.218, 10.705], [2.292, 12.301, 0.125], [10.639, 1.539, 8.543], [2.548, 7.505, 4.054], [0.414, 5.89, 6.607], [7.176, 13.475, 10.339], [4.09, 4.882, 6.215], [7.16, 2.0, 3.217], [4.952, 12.459, 2.973], [6.798, 6.369, 8.78], [9.955, 12.974, 3.139], [3.827, 10.722, 6.339], [9.49, 12.17, 13.184], [2.711, 6.068, 0.603], [1.715, 1.569, 11.816], [5.131, 4.89, 2.83], [10.346, 2.781, 4.572], [7.014, 7.527, 5.108], [12.822, 13.298, 0.573], [11.83, 8.747, 11.449], [7.68, 11.221, 5.55], [5.096, 1.577, 13.507], [6.15, 11.634, 9.19], [2.438, 8.661, 11.66], [2.694, 5.664, 9.559], [4.199, 2.083, 9.622], [10.213, 5.348, 12.567], [0.269, 5.239, 12.408], [5.794, 11.211, 12.947], [12.742, 6.06, 3.072]], "Si": [[9.346, 1.556, 2.945], [10.609, 13.535, 0.968], [6.433, 1.823, 9.447], [3.3, 5.312, 4.127], [0.329, 7.117, 4.702], [11.993, 4.483, 11.417]], "Te": [[13.499, 12.368, 6.378], [0.304, 1.374, 7.116], [9.632, 13.247, 7.144], [6.334, 5.585, 12.777], [8.077, 9.003, 11.7], [1.552, 8.334, 0.39], [10.538, 11.228, 8.821], [2.977, 1.683, 3.717], [10.484, 6.095, 6.208], [2.964, 1.326, 6.41]]}}, "structure_relaxed_by_dft": {"cubic_cell_side_angstrom": 13.616, "positions_angstrom": {"Sb": [[5.542, 12.71, 6.072], [7.423, 11.827, 1.524], [13.578, 9.702, 2.864], [0.512, 10.827, 10.342], [3.102, 6.689, 7.273], [10.484, 7.244, 3.861], [3.933, 13.375, 12.546], [4.714, 7.323, 0.804], [13.328, 1.774, 13.612], [3.483, 11.161, 2.161], [8.423, 3.985, 4.715], [8.746, 3.598, 8.591], [7.576, 8.736, 7.631], [3.761, 10.306, 8.736], [3.5, 3.309, 12.313], [5.751, 7.669, 10.813], [6.283, 9.429, 4.094], [9.794, 7.065, 10.515], [12.179, 7.464, 0.02], [0.634, 6.895, 10.014]], "Se": [[0.63, 12.091, 3.531], [11.42, 9.735, 1.508], [2.524, 12.36, 9.68], [9.037, 5.406, 2.644], [11.582, 4.932, 9.383], [12.863, 8.955, 5.273], [9.994, 2.017, 0.916], [12.628, 12.5, 8.972], [10.22, 8.384, 7.68], [1.039, 9.253, 8.329], [6.763, 2.095, 7.597], [7.831, 9.285, 1.999], [11.731, 2.199, 11.626], [2.156, 4.149, 3.065], [7.829, 3.001, 11.004], [2.139, 12.76, 0.693], [10.677, 1.882, 8.25], [2.535, 7.687, 4.324], [0.692, 5.733, 6.719], [6.748, 13.308, 10.566], [4.487, 4.896, 5.988], [7.345, 1.88, 3.518], [4.943, 12.896, 3.396], [6.652, 6.474, 8.693], [10.219, 12.863, 3.021], [3.808, 10.776, 6.183], [9.049, 12.124, 13.125], [2.258, 6.471, 0.953], [1.597, 1.399, 11.827], [5.516, 6.018, 2.882], [10.655, 2.598, 4.677], [7.428, 7.503, 5.371], [12.48, 12.919, 13.51], [11.751, 8.678, 11.345], [7.641, 11.222, 5.403], [5.004, 1.845, 0.189], [6.2, 11.807, 8.824], [2.363, 8.415, 11.427], [2.819, 5.501, 9.559], [4.134, 2.474, 9.883], [10.116, 5.527, 12.764], [0.166, 5.239, 12.353], [5.303, 11.15, 0.046], [12.795, 5.981, 3.216]], "Si": [[9.53, 1.44, 3.085], [10.453, 13.384, 0.773], [6.3, 1.83, 9.793], [3.595, 5.622, 4.032], [0.389, 6.996, 4.867], [11.807, 4.445, 11.555]], "Te": [[13.568, 12.104, 6.155], [0.183, 1.2, 6.182], [9.73, 13.513, 6.996], [6.011, 5.526, 12.672], [8.015, 9.15, 11.463], [1.406, 8.755, 0.135], [10.144, 11.727, 9.036], [3.448, 1.917, 3.534], [10.606, 6.108, 6.467], [2.877, 1.636, 6.233]]}}, "notes_on_the_results": {"why_null": "Values of r2scan_gap_ev and hse06_gap_ev that aren't known to be sound are left out."}, "run_times": ["the first learned potential's quench at 0.5 K/ps in LAMMPS, 4 melts to a run, 4 runs (399 to 401 atoms): 5,718 to 6,233 s each on 4 vCPUs (AMD EPYC).", "the second learned potential's quench at 0.5 K/ps in LAMMPS, 16 melts to a run: 4,526 s on 16 vCPUs (Intel Xeon).", "the second learned potential's quench of small cells in LAMMPS, 6 cells to a run: 129 s on 8 vCPUs (AMD EPYC).", "r²SCAN-D3 relaxation of the atoms in the DFT code, 6 cells to a run: 740 s on 16 vCPUs (Intel Xeon).", "HSE06 single point, 6 cells to a run: 264 s on 16 vCPUs (Intel Xeon).", "r²SCAN-D3 single point, 6 cells to a run: 87 s on 16 vCPUs (AMD EPYC)."]}